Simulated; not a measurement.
{"formula": "Sr2Ge2S5", "space_group": "P2_1/c", "property": "elastic stiffness", "method": {"name": "r²SCAN, from the stresses under strains of about 1% with the atoms relaxed, at 0 K", "program": "dft", "known_error": "In our tests of r²SCAN on semiconductors and insulators without moments, the bulk modulus was typically 6% from the measured one (167 crystals), and the shear modulus 4%, mostly too high (57)."}, "notes": ["The constants are the independent ones, in Voigt's notation, with x along a and y in the plane of a and b.", "The first three moduli are a polycrystal's, as Hill's means of Reuss's and Voigt's bounds, and they give the sound speeds and the Debye temperature. The hydrostatic bulk modulus is a single crystal's, in the limit of zero pressure. The minimum conductivity is Cahill's estimate of what vibrations alone would carry in the same solid fully disordered, at high temperature, and isn't the crystal's.", "An elastically stable crystal can still have unstable vibrations.", "The remaining notes are on the crystal's structure and ground state.", "The gap in r²SCAN is typically 20 to 30% too narrow, by our tests."], "values": {"bulk_modulus_GPa": 37.0, "shear_modulus_GPa": 21.4, "young_modulus_GPa": 53.9, "poisson_ratio": 0.26, "elastically_stable": true, "elastic_constants_GPa": {"C11": 62.4, "C12": 23.5, "C13": 26.7, "C22": 73.0, "C23": 22.3, "C33": 54.7, "C44": 24.7, "C55": 28.7, "C66": 18.2, "C15": -0.8, "C25": -0.5, "C35": 4.5, "C46": -3.6}, "density_g_per_cm3": 3.68, "hydrostatic_bulk_modulus_GPa": 36.8, "bulk_modulus_bounds_GPa": [36.8, 37.2], "shear_modulus_bounds_GPa": [20.7, 22.2], "universal_anisotropy_index": 0.36, "bulk_over_shear_modulus": 1.73, "young_moduli_along_x_y_z_GPa": [46.6, 60.6, 40.1], "linear_compressibilities_along_x_y_z_per_TPa": [8.35, 7.57, 11.2], "longitudinal_sound_speed_km_per_s": 4.22, "transverse_sound_speed_km_per_s": 2.41, "mean_sound_speed_km_per_s": 2.68, "debye_temperature_K": 276, "minimum_lattice_thermal_conductivity_W_per_m_K": 0.6}, "structure": {"cell": {"a": 8.154, "b": 11.908, "c": 11.674, "beta": 130.03}, "sites": [["Sr", "4e", 0.0016, 0.1642, 0.4575], ["Sr", "4e", 0.4781, 0.6974, 0.5269], ["Ge", "4e", 0.1528, 0.0521, 0.16], ["Ge", "4e", 0.4812, 0.018, 0.6884], ["S", "4e", 0.0541, 0.2018, 0.2112], ["S", "4e", 0.0903, 0.0882, 0.9401], ["S", "4e", 0.2554, 0.5557, 0.9655], ["S", "4e", 0.3328, 0.512, 0.2916], ["S", "4e", 0.4907, 0.7054, 0.7985]], "relaxed_in": "r²SCAN", "starting_structure": "a guess, made by putting other elements into another crystal's structure, and relaxing or resizing it with learned potentials"}, "ground_state": {"method": "r²SCAN", "program": "dft", "energy_above_hull_meV_per_atom": 0, "magnetic_order": "none"}, "run_times": {"this_property": ["r²SCAN relaxation in a fixed cell for the elastic constants, 9 runs (36 atoms, 24 k-points): from 27 s (6 steps) to 69 s (5 steps) on 16 vCPUs, summing to 6.7 min."]}}